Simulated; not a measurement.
{"formula": "Y4Mg7Si6", "space_group": "C2/m", "property": "orbital make-up of the electronic states", "method": {"name": "r²SCAN, with Löwdin's projections of the states", "program": "our DFT code", "known_error": "In our tests on 61 crystals, our DFT code and VASP agreed within 0.05 eV on a centre and 1 point on a share nine times in ten, but another choice of orbitals often changes a share by 10 to 60% of itself, and typically moves a centre by 0.1 eV, or by 0.3 for an early metal's d and 0.7 for a metal's p."}, "notes": ["Our DFT code projects the states on free atoms' orbitals, made orthogonal by Löwdin's method, and our own script averages over energy, so counts and shares are approximate.", "A shell's centre is the mean energy of the middle 80% of its filled states, over all its element's atoms, and its marks are the means around their 10% and 90% points. Its count includes its share of the bonds, so a formally empty shell has one too.", "Energies are from the Fermi level, and states are counted down to −17 eV. A shell may have gaps between its marks, so its centre is a mean and needn't be a level. Weight in a distant band can pull a mark far out, and the centre too.", "Densities of states are of both spins, and are converged to about 5%, except beside narrow peaks and in dips. Those at the Fermi level are averaged over about 0.1 eV, so beside a steep edge they take in its tail.", "The rest of the states lies in shells that aren't named, such as most elements' outer s, or in no orbital, as between the atoms. Most metals' empty p shells aren't projected on, so their neighbours' counts and shares take in part of that weight.", "The d shell of Y is wide enough to take in part of the neighbours' states, so its weight in the filled states and at the Fermi level can be too high."], "structure": {"cell": {"a": 16.231, "b": 4.318, "c": 12.197, "beta": 122.12}, "sites": [["Y", "4i", 0.1307, 0, 0.339], ["Y", "4i", 0.2329, 0, 0.1145], ["Mg", "2a", 0, 0, 0], ["Mg", "4i", 0.1907, 0, 0.6521], ["Mg", "4i", 0.4361, 0, 0.1016], ["Mg", "4i", 0.4585, 0, 0.3597], ["Si", "4i", 0.1133, 0, 0.8167], ["Si", "4i", 0.3512, 0, 0.4808], ["Si", "4i", 0.3785, 0, 0.846]], "relaxed_in": "r²SCAN", "starting_structure": "a guess, made by putting other elements into a known structure and scaling its cell"}, "values": {"filled_shells": {"Y 4d": {"electrons_per_atom": 2.3, "centre_eV": -2.51, "lower_mark_eV": -6.7, "upper_mark_eV": -0.4}, "Si 3p": {"electrons_per_atom": 3.9, "centre_eV": -2.63, "lower_mark_eV": -4.6, "upper_mark_eV": -1.3}}, "states_at_the_fermi_level_per_eV_per_atom": 0.39, "mean_states_per_eV_per_atom_in_ranges_from_the_fermi_level": {"−1.5 to 0 eV": 0.25, "−0.3 to 0 eV": 0.27, "0 to 0.3 eV": 0.35, "0 to 1.5 eV": 0.42}, "shares_at_the_fermi_level_percent": {"Y 4d": 61, "Si 3p": 17, "the rest": 23}, "states_at_the_fermi_level_per_eV_per_atom_of_its_element": {"Y 4d": 1.0, "Si 3p": 0.18}}, "ground_state": {"method": "r²SCAN", "program": "our DFT code", "energy_above_hull_meV_per_atom": 52, "magnetic_order": "none"}, "notes_on_the_results": {"notes": ["Within 1.5 eV of the Fermi level the density of states, per eV and atom and averaged over about 0.1 eV, is highest (0.67) at the upper end of that range. Within 1.5 eV of the Fermi level it is lowest (0.14) at −0.70 eV."]}, "run_times": {"this_property": ["Our DFT code, r²SCAN single point with density of states (17 atoms, 9×9×9 k-mesh, 16×16×16 k-mesh for the density of states): 11 min on 16 vCPUs (AMD EPYC)."]}}